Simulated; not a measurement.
{"formula": "CdSn2F6", "space_group": "P-1", "property": "Bader charges", "method": {"name": "r²SCAN+rVV10, with Bader's analysis of the density", "program": "our DFT code", "known_error": "In our tests on over 100 crystals, our DFT code's and VASP's mean charges of an element differed by 0.01 e in the median, and by about 0.3 e at most, in perchlorates, where our DFT code's match a calculation with all the electrons."}, "notes": ["A Bader charge is not an oxidation state: in a salt it's usually smaller, and in an alloy it also counts how the atoms share the space.", "Our own script averages the atoms' charges, and gives any maximum of the density on a bond between two like atoms of a non-metal or metalloid to those atoms.", "The values leave out spin–orbit coupling.", "The remaining notes are on the crystal's structure and ground state.", "The gap of a halide in r²SCAN+rVV10 is typically 25 to 35% too narrow, by our tests."], "values": {"mean_charges_e": {"Cd": 1.55, "Sn": 1.57, "F": -0.78}, "mean_basin_volumes_Å3": {"Cd": 13.4, "Sn": 23.6, "F": 13.5}}, "structure": {"cell": {"a": 4.33, "b": 7.083, "c": 9.572, "alpha": 99.58, "beta": 101.15, "gamma": 92.99}, "sites": [["Cd", "2i", 0.1063, 0.2455, 0.4515], ["Sn", "2i", 0.1286, 0.7088, 0.2207], ["Sn", "2i", 0.4882, 0.2367, 0.1356], ["F", "2i", 0.0224, 0.8213, 0.8071], ["F", "2i", 0.1139, 0.538, 0.3856], ["F", "2i", 0.1494, 0.9247, 0.3974], ["F", "2i", 0.3937, 0.2893, 0.6835], ["F", "2i", 0.4161, 0.9432, 0.1137], ["F", "2i", 0.4372, 0.7624, 0.6399]], "relaxed_in": "r²SCAN+rVV10", "starting_structure": "a guess, made by putting other elements into another crystal's structure, and relaxing or resizing it with learned potentials"}, "ground_state": {"method": "r²SCAN+rVV10", "program": "our DFT code", "energy_above_hull_meV_per_atom": 3, "magnetic_order": "none"}, "run_times": {"this_property": ["Our DFT code, r²SCAN+rVV10 single point with Bader charges (18 atoms, 162 k-points): 26 s on 16 vCPUs (Intel Xeon)."]}}